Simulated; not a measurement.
{"series": "Paramagnetic Be on a site of a group-IV crystal, at the charge -1, with S = 1/2", "what_changes": "the host or the site, and with them perhaps the atom that holds the spin", "about": "These values are gathered from the members' own records, and the series may have further members that aren't given here. A pair of members is compared in the methods that have both. The methods disagree on it if two put it in opposite orders, each by more than any stated margin, and it's otherwise too close to tell if one is within that margin. Signs are counted likewise. A percentage is null where the mean size is within the margin. Agreement between methods doesn't show that they're right.", "quantities": [{"quantity": "the isotropic hyperfine coupling of ⁹Be, in MHz", "methods_and_checks": ["These are calculated by DFT in VASP, in HSE06, a dielectric-dependent PBE0, r²SCAN and PBEsol, all at HSE06's static structure, with no spin–orbit coupling. Even in the hybrids, a small isotropic part can be off by tens of per cent or more for that reason, as each record's tests on radicals show. Each cell has one k-point. For the same spin density a coupling goes as 1/S. Against measured couplings, HSE06's median error in size was 7% for nuclei other than transition-metal guests' own, which passed our check, and 39% for those, which missed it: d³ and d⁵ ions were too small, and the d⁷ and d⁸ ions of Co, Ni and Cu too large."], "members": [{"member": "Be_C(-1) in 4H-SiC", "note": "on the quasi-cubic site of C", "HSE06": -5.95, "DD-PBE0": -5.93, "r²SCAN": -9.05, "PBEsol": -4.22}, {"member": "Be_C(-1) in diamond", "HSE06": 2.07, "DD-PBE0": 0.56, "r²SCAN": 0.96, "PBEsol": -3.09}, {"member": "Be_Si(-1) in 3C-SiC", "note": "its own record has a further note", "HSE06": 2.68, "DD-PBE0": 1.65, "r²SCAN": 3.53, "PBEsol": -0.85}, {"member": "Be_Si(-1) in 4H-SiC", "note": "on the hexagonal site of Si", "HSE06": 2.61, "DD-PBE0": 1.48, "r²SCAN": 3.35, "PBEsol": -0.9}, {"member": "Be_Si(-1) in silicon", "note": "its spin is spread widely", "HSE06": -1.5, "DD-PBE0": -1.68, "r²SCAN": -1.81, "PBEsol": -1.22}], "agreement": {"margin": 1.0, "all methods": {"on_each_member's_sign": {"agree": 2, "disagree": 1, "too_close_to_tell": 2}, "on_each_pair's_order": {"agree": 4, "disagree": 1, "too_close_to_tell": 5}}, "DD-PBE0 against HSE06": {"on_each_member's_sign": {"agree": 4, "disagree": 0, "too_close_to_tell": 1}, "on_each_pair's_order": {"agree": 7, "disagree": 0, "too_close_to_tell": 3}, "mean_difference": -0.766, "mean_absolute_difference_as_percent_of_the_mean_size": 26.1, "mean_absolute_difference_in_changes_between_members_as_percent_of_their_mean_size": 18.8}, "r²SCAN against HSE06": {"on_each_member's_sign": {"agree": 4, "disagree": 0, "too_close_to_tell": 1}, "on_each_pair's_order": {"agree": 7, "disagree": 0, "too_close_to_tell": 3}, "mean_difference": -0.586, "mean_absolute_difference_as_percent_of_the_mean_size": 41.3, "mean_absolute_difference_in_changes_between_members_as_percent_of_their_mean_size": 45.6}, "PBEsol against HSE06": {"on_each_member's_sign": {"agree": 2, "disagree": 1, "too_close_to_tell": 2}, "on_each_pair's_order": {"agree": 4, "disagree": 1, "too_close_to_tell": 5}, "mean_difference": -2.04, "mean_absolute_difference_as_percent_of_the_mean_size": 95.9, "mean_absolute_difference_in_changes_between_members_as_percent_of_their_mean_size": 82.3}}}, {"quantity": "the net spin in the space that is nearer to the guest than to any other atom, in electrons", "methods_and_checks": ["These are calculated by DFT in VASP, in HSE06, a dielectric-dependent PBE0, r²SCAN and PBEsol, all at HSE06's static structure, with no spin–orbit coupling. Even in the hybrids, a small isotropic part can be off by tens of per cent or more for that reason, as each record's tests on radicals show. Each cell has one k-point. For the same spin density a coupling goes as 1/S. Against measured couplings, HSE06's median error in size was 7% for nuclei other than transition-metal guests' own, which passed our check, and 39% for those, which missed it: d³ and d⁵ ions were too small, and the d⁷ and d⁸ ions of Co, Ni and Cu too large."], "members": [{"member": "Be_C(-1) in 4H-SiC", "note": "on the quasi-cubic site of C", "HSE06": 0.315, "DD-PBE0": 0.307, "r²SCAN": 0.312, "PBEsol": 0.287}, {"member": "Be_C(-1) in diamond", "HSE06": 0.112, "DD-PBE0": 0.111, "r²SCAN": 0.101, "PBEsol": 0.106}, {"member": "Be_Si(-1) in 3C-SiC", "note": "its own record has a further note", "HSE06": 0.053, "DD-PBE0": 0.052, "r²SCAN": 0.046, "PBEsol": 0.049}, {"member": "Be_Si(-1) in 4H-SiC", "note": "on the hexagonal site of Si", "HSE06": 0.053, "DD-PBE0": 0.052, "r²SCAN": 0.047, "PBEsol": 0.049}, {"member": "Be_Si(-1) in silicon", "note": "its spin is spread widely", "HSE06": 0.125, "DD-PBE0": 0.095, "r²SCAN": 0.096, "PBEsol": 0.072}], "agreement": {"margin": 0.02, "all methods": {"on_each_member's_sign": {"agree": 5, "disagree": 0}, "on_each_pair's_order": {"agree": 8, "disagree": 0, "too_close_to_tell": 2}}, "DD-PBE0 against HSE06": {"on_each_member's_sign": {"agree": 5, "disagree": 0}, "on_each_pair's_order": {"agree": 8, "disagree": 0, "too_close_to_tell": 2}, "mean_difference": -0.0082, "mean_absolute_difference_as_percent_of_the_mean_size": 6.2, "mean_absolute_difference_in_changes_between_members_as_percent_of_their_mean_size": 10.9}, "r²SCAN against HSE06": {"on_each_member's_sign": {"agree": 5, "disagree": 0}, "on_each_pair's_order": {"agree": 8, "disagree": 0, "too_close_to_tell": 2}, "mean_difference": -0.0112, "mean_absolute_difference_as_percent_of_the_mean_size": 8.5, "mean_absolute_difference_in_changes_between_members_as_percent_of_their_mean_size": 9.6}, "PBEsol against HSE06": {"on_each_member's_sign": {"agree": 5, "disagree": 0}, "on_each_pair's_order": {"agree": 8, "disagree": 0, "too_close_to_tell": 2}, "mean_difference": -0.019, "mean_absolute_difference_as_percent_of_the_mean_size": 14.4, "mean_absolute_difference_in_changes_between_members_as_percent_of_their_mean_size": 20.5}}}]}